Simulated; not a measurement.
{"property": "segregation of a dopant, solute or vacancy to a planar fault", "host": "BN", "host_structure": "zinc-blende", "fault": "intrinsic stacking fault on (1 1 1)", "guest": "As on a site of B, neutral", "series": ["Guests on sites of B at the intrinsic stacking fault on (1 1 1) in zinc-blende BN"], "definition": "A segregation energy is that of the cell with the guest at a site, less that with it at the reference, 10.7 Å from the fault's middle. A negative one means that the fault binds the guest. The record is for this charge alone, which needn't be the stable one.", "method": "r²SCAN, with plane waves and PAW, in a fixed periodic cell of 264 sites, in which the faults lie 23 Å apart and the guest 8.8 Å from its images. The learned potential PET-MAD, which knows no charge, relaxed 24 starts, with the guest or its neighbours pushed off each site. r²SCAN relaxed every atom, from each ideal site, and from six pushes of the guest or a neighbour, shaken and without symmetry. The plane waves faded out smoothly about a cutoff of 510 eV, with Gaussian smearing of 0.01 eV, and energies are taken to zero width. The k-mesh was 3×3×1, shifted off Γ. The DFT code's search for lower electronic states ran on each final structure, and included magnetic ones. HSE06 and PBEsol repeated the main sites as single points on r²SCAN's structures, at 480 and 480 eV. The structures were scaled by 0.999 for PBEsol, which brings the pure host to that functional's own volume. There is no spin–orbit coupling, and no vibration or temperature. Neighbours are listed out to 1.91 Å, or to 1.22 times the nearest one's distance if that is more.", "known_errors": "No segregation energy has been checked against a measurement. Wider or longer cells moved ten guests' energies by 0.003 eV (3%) on average, and at most by 0.019. A search with about three times the starts, and harder shakes, changed one of 32 cases drawn at random by over 0.01 eV: an interstitial H, by 0.08. None of those guests had a lone pair.", "doubts": ["Some of these results are doubtful; see the notes after them."], "sites": [{"height_ang": 0.26, "r2SCAN": {"without_the_guest": {"stacking": "hexagonal", "neighbours_ang": "3 N at 1.566, 1 N at 1.574", "bader_charge_e": 2.26}, "neighbours_ang": "3 N at 1.840, 1 N at 2.070", "move_off_the_site_ang": 0.15, "bader_charge_e": 1.57, "gap_on_a_mesh_that_misses_the_band_edges_eV": 1.96}}, {"height_ang": -1.84, "r2SCAN": {"without_the_guest": {"stacking": "hexagonal", "neighbours_ang": "3 N at 1.564, 1 N at 1.575", "bader_charge_e": 2.26}, "neighbours_ang": "3 N at 1.820, 1 N at 1.950", "move_off_the_site_ang": 0.37, "bader_charge_e": 1.59, "gap_on_a_mesh_that_misses_the_band_edges_eV": 1.86}}, {"height_ang": 2.36, "r2SCAN": {"without_the_guest": {"stacking": "cubic", "neighbours_ang": "4 N at 1.564", "bader_charge_e": 2.27}, "neighbours_ang": "1 N at 1.847, 2 N at 1.866, 1 N at 1.905", "move_off_the_site_ang": 0.32, "bader_charge_e": 1.57, "gap_on_a_mesh_that_misses_the_band_edges_eV": 1.82}}, {"height_ang": -3.93, "r2SCAN": {"without_the_guest": {"stacking": "cubic", "neighbours_ang": "4 N at 1.563", "bader_charge_e": 2.26}, "neighbours_ang": "2 N at 1.812, 1 N at 1.818, 1 N at 1.937", "move_off_the_site_ang": 0.36, "bader_charge_e": 1.61, "gap_on_a_mesh_that_misses_the_band_edges_eV": 1.84}}, {"height_ang": -10.18, "r2SCAN": {"without_the_guest": {"stacking": "cubic", "neighbours_ang": "4 N at 1.563", "bader_charge_e": 2.26}, "neighbours_ang": "2 N at 1.812, 1 N at 1.820, 1 N at 1.937", "move_off_the_site_ang": 0.36, "bader_charge_e": 1.61, "gap_on_a_mesh_that_misses_the_band_edges_eV": 1.84}}, {"height_ang": 10.7, "role": "the reference", "stands_at_eV": 0.0, "r2SCAN": {"without_the_guest": {"stacking": "cubic", "neighbours_ang": "4 N at 1.563", "bader_charge_e": 2.26}, "neighbours_ang": "2 N at 1.812, 1 N at 1.820, 1 N at 1.937", "move_off_the_site_ang": 0.36, "bader_charge_e": 1.61, "gap_on_a_mesh_that_misses_the_band_edges_eV": 1.83}}], "change_in_the_fault's_energy_for_each_percent_of_those_sites_mJ_per_m2": {"about": "It's an estimate for dilute guests spread at random, with no segregation. One part sums the energies on the 4 atomic planes of B nearest the fault, and is uncertain by about 0.6, from the reference alone. The other is from the fault's own stress, as each per cent changes the lattice by +0.345%, taken as alike along all axes.", "r2SCAN": 4.3, "its_parts": {"from_the_lattice": 9.4}}, "relaxation_volume_at_the_reference_from_the_cell's_pressure_r2SCAN_ang3": 12.2, "clean_fault_r2SCAN": {"energy_mJ_per_m2": 208, "expansion_along_the_normal_ang": 0.037, "volume_for_each_site_ang3": 5.89}, "perfect_crystal_r2SCAN": {"space_group": "F-43m (216)", "unstrained_cell_to_which_the_indices_refer": {"a_ang": 3.61, "b_ang": 3.61, "c_ang": 3.61, "alpha": 90.0, "beta": 90.0, "gamma": 90.0}, "bulk_modulus_at_fixed_shape_and_sites_GPa": 391, "unstrained_gap_eV": 5.0}, "structures_r2SCAN": {"about": "The atoms are those nearest the guest, in Å from it, with z along the fault's normal.", "cell_ang": [[7.657, -4.421, 0.0], [0.0, 8.842, 0.0], [0.0, 0.0, 22.962]], "at_a_height_of_0.26_ang": ["As 0.000 0.000 0.000", "N 0.143 1.714 -0.655", "N 1.556 -0.732 -0.656", "N 0.223 0.131 1.822", "N -1.626 -0.937 -0.876", "B -1.149 -0.662 2.091", "B -1.260 -2.193 -0.140", "B -2.530 0.007 -0.140", "B 1.416 -2.170 -0.081", "B -1.172 2.313 -0.081", "B 1.458 -0.660 2.126", "B 0.157 1.595 2.126", "N 0.102 0.060 -2.688", "B -1.319 -0.760 -2.248", "B 0.110 1.562 -2.223", "B 1.407 -0.684 -2.223", "B 1.409 2.333 -0.072", "B 2.724 0.056 -0.072", "N -1.156 -2.118 1.489", "N -2.414 0.060 1.489"], "at_the_reference": ["As 0.000 0.000 0.000", "N 0.386 -1.570 -0.817", "N -1.167 1.120 -0.816", "N 0.405 0.234 1.759", "N 1.578 0.912 -0.655", "B -0.992 -2.074 -0.137", "B -2.294 0.178 -0.137", "B -0.982 -0.567 2.008", "B 1.616 -2.119 -0.160", "B -1.027 2.459 -0.160", "B 1.632 -0.561 2.058", "B 0.330 1.694 2.058", "B 0.311 -1.375 -2.297", "B -1.035 0.956 -2.297", "N -0.970 -2.055 1.457", "N -2.265 0.188 1.457", "N -2.275 -1.313 -0.670", "B 1.559 2.385 -0.115", "B 2.844 0.158 -0.115", "B 1.549 0.895 -2.233"]}, "notes_on_the_results": {"doubts": ["The lowest form found isn't the same at every site, so a lower one may have been missed at some."]}, "run_times": ["r²SCAN relaxation of the perfect crystal, in the DFT code (2 atoms): 6 s on 8 vCPUs (AMD EPYC).", "r²SCAN relaxation of a fault, with single points of it and of the perfect crystal, in the DFT code (22 atoms): 34 s on 16 vCPUs (AMD EPYC).", "a search of a guest's sites and forms on the learned potential PET-MAD (264 atoms): 249 s on 16 vCPUs (AMD EPYC).", "r²SCAN runs of the wide cell without a guest, in the DFT code, 2 runs (264 atoms): 15 to 66 s each on 16 vCPUs (AMD EPYC).", "r²SCAN relaxation and single point of a guest at one site, in the DFT code, 42 runs (264 atoms): 237 to 1,290 s each on 16 vCPUs (AMD EPYC, AMD EPYC 9755, AMD EPYC 9R45, Intel Xeon).", "HSE06 single points on r²SCAN's structures, in the DFT code (264 atoms): 68 s on one H100.", "PBEsol search for the perfect crystal's volume, in the DFT code (2 atoms): 4 s on 8 vCPUs (AMD EPYC).", "PBEsol single points on r²SCAN's structures, in the DFT code, 3 runs (264 atoms): 168 to 562 s each on 16 vCPUs (AMD EPYC 9755, Intel Xeon)."]}